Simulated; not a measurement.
{"property": "local vibrational modes of a defect", "host": "wurtzite GaN", "formula": "GaN", "defect": "Ge on a site of Ga paired with an interstitial H", "symbol": "Ge_Ga–H_i", "charge": "0", "space_group_of_the_host": "P6_3mc", "series": ["Local modes of an interstitial H paired with another defect, in wurtzite GaN", "Local modes of Ge_Ga–H_i in wurtzite GaN, by charge", "Local modes of Ge_Ga–H_i(0) across hosts"], "method": "Every value is calculated by DFT, and not measured, in the plane-wave PAW program VASP 6.6.1, and is in the meta-GGA r²SCAN unless it's under another method's name. The cell has 72 sites, on the lattice of r²SCAN in our DFT code, with one mean-value k-point, a cutoff of 500 eV and the PAW files Ga_d_GW, Ge_d, H_GW and N_GW_new. Each run began with a rough one in PBEsol. The form and spin that it starts from were the lowest at this charge in HSE06, in a search of many sites, shapes and spins in our DFT code, on an earlier build, in which this charge is stable for some Fermi levels. That leaves out states whose carrier spreads into the host's bands. Such a search misses a lower form in about 4% of cases. r²SCAN relaxed that start, and moved the light atom (H#1) by ±0.02 Å along three axes. The other force constants began as the perfect supercell's in r²SCAN, with guessed springs for new bonds. Those that a local mode needs were then calculated, by further moves along it, until at least 95% of it lay along calculated moves. That analysis is by our own code. To compare methods, the screened hybrid HSE06 and the GGAs PBEsol and RPBE were each set to relax the defect in that cell, and to move it there along the highest of those modes, up to three (only the highest of a degenerate set), allowing for a small change in their shape. All keep that one lattice. Each method's own would change its values. There is no dispersion term, spin–orbit coupling, temperature or zero-point expansion of the lattice.", "lab_check": "For modes of H, r²SCAN passed a check against 43 measured lines, mostly stretches, in Si, Ge, III–V and II–VI compounds and oxides. Taking the anharmonic fundamental where one is given, it was 3.3% off on average and 12% at worst, and its changes between defects in one host were 15% off, with the right sign in all 61 that were over 3%. Ten of those stretches have only a harmonic value, which was 5% too high on average. With the same anharmonic shifts, HSE06 was about 4% off (mostly too high), PBEsol 6% (mostly too low) and RPBE 3%. Over both H and heavier atoms, 45 isotope shifts were 4.6% off. Most of the measured lines were read in abstracts, reviews and tables, and no mode in a gap of the host's bands was among them.", "known_error": "In 95 defects in oxides, nitrides and other crystals with wide gaps, a cell of about twice this size changed local modes by 0.5% on average and 2.6% at most, but for one that relaxed otherwise. A 2×2×2 k-mesh changed those of about 120 defects by 0.2% on average and 3% at most. Harder PAW files at 950 eV changed 115 defects' modes by 0.5% on average and 7% at most. Moving every atom changed three defects' by at most 0.2%. A mode near a band's edge can count as local in one cell and not in another, and one can be missed if it's weakly localised, above all in a gap, or if it lies mostly on a displaced neighbour. Under 1,000 cm⁻¹ HSE06's values, which come from its forces, are now and then rough. ", "definitions": "A local mode here lies outside the perfect crystal's phonon bands (over 1% above their top, or in a gap and 2.5% clear of them), and has at least 30% of its kinetic energy on the light atoms and their neighbours. The defect's other atoms may have modes of their own, which are given apart, and only where they were calculated and lie over 2% above the bands. The point group is that of the atoms within about 3 Å of the defect, to 0.05 Å. Modes that it makes degenerate are given as one, at their mean, since the cell's shape and its k-points can split them, and can lower the point group too. Wavenumbers are harmonic unless they're called anharmonic, and are for each element's commonest isotope. Whether a mode shows in infrared absorption or Raman scattering isn't calculated. A light atom's force constants and own wavenumbers are with every other atom held, along its three principal axes, and aren't lines of a spectrum. Its quartiles are those of the wavenumbers among which its kinetic energy along that axis is shared once all atoms move. Inside the host's bands these are rough, since they rest mostly on the perfect crystal's force constants, and are no sharp lines. A small v is a vacancy.", "structure_in_r²SCAN": {"shape": "One Ge lies on a 4-fold site of Ga, with 1 H at 1.66 Å and 4 N at 1.92 to 2.01 Å. One H lies between the sites, with 1 Ge at 1.66 Å, 2 Ga at 1.92 to 1.94 Å and 3 N at 2.25 to 2.31 Å. Those two atoms are 1.66 Å apart.", "point_group": "Cs", "atoms_Å": {"H#1": "0.000 0.000 0.000", "Ge#2": "0.003 1.549 -0.595", "Ga#3": "-1.530 -0.972 -0.644", "Ga#4": "1.544 -0.973 -0.648"}, "largest_force_left_eV/Å": 0.006}, "electrons_in_r²SCAN": {"net_spin_μB": 0, "least_gap_within_one_spin_at_the_k_point_eV": 2.97, "energies_of_other_net_spins_above_it_unrelaxed_eV": {"2 μB": 3.13}}, "top_of_the_host's_phonon_bands_in_r²SCAN": "742 cm⁻¹, from the force constants of a perfect cell of 156 sites. Those lack the long-range field of the longest longitudinal optical waves, which may lie higher, or in a gap. Without that field a gap among the optical bands can also close, and a mode in it then isn't listed.", "local_modes": [{"r²SCAN_wavenumber_cm⁻¹": 1717, "degeneracy": 1, "lies": "131% above the host's phonon bands", "motion": "It mainly stretches Ge#2–H#1.", "shares_of_its_kinetic_energy": {"H#1": 0.98}, "moves_for_a_longest_of_1": {"H#1": "0.01 -0.95 0.30"}, "changes_of_bonds_with_those_moves": {"H#1–Ge#2": 1.0, "H#1–Ga#3": -0.37, "H#1–Ga#4": -0.38}, "direction_of_H#1's_move": "72° from the c axis", "isotopes_in_r²SCAN": [{"change": "D in place of H at H#1", "wavenumber_cm⁻¹": 1230, "shift_cm⁻¹": -487.1, "ratio_of_H's_to_D's": 1.396}], "by_method_cm⁻¹": {"r²SCAN": 1717, "HSE06": 1702, "PBEsol": 1647, "RPBE": 1664}, "methods'_range_as_%_of_their_mean": 4.2}, {"r²SCAN_wavenumber_cm⁻¹": 1389, "degeneracy": 1, "lies": "87% above the host's phonon bands", "shares_of_its_kinetic_energy": {"H#1": 0.95}, "moves_for_a_longest_of_1": {"H#1": "1.00 0.02 0.03"}, "changes_of_bonds_with_those_moves": {"H#1–Ga#3": 0.82, "H#1–Ga#4": -0.78}, "direction_of_H#1's_move": "88° from the c axis", "isotopes_in_r²SCAN": [{"change": "D in place of H at H#1", "wavenumber_cm⁻¹": 1012, "shift_cm⁻¹": -377.1, "ratio_of_H's_to_D's": 1.373}], "by_method_cm⁻¹": {"r²SCAN": 1389, "HSE06": 1401, "PBEsol": 1333, "RPBE": 1357}, "methods'_range_as_%_of_their_mean": 5.0}, {"r²SCAN_wavenumber_cm⁻¹": 1272, "degeneracy": 1, "lies": "71% above the host's phonon bands", "shares_of_its_kinetic_energy": {"H#1": 0.94}, "moves_for_a_longest_of_1": {"H#1": "-0.04 0.30 0.95"}, "changes_of_bonds_with_those_moves": {"H#1–Ga#3": 0.44, "H#1–Ga#4": 0.5}, "direction_of_H#1's_move": "17° from the c axis", "isotopes_in_r²SCAN": [{"change": "D in place of H at H#1", "wavenumber_cm⁻¹": 936, "shift_cm⁻¹": -335.4, "ratio_of_H's_to_D's": 1.358}], "by_method_cm⁻¹": {"r²SCAN": 1272, "HSE06": 1273, "PBEsol": 1212, "RPBE": 1235}, "methods'_range_as_%_of_their_mean": 4.9}], "light_atoms_in_r²SCAN": [{"atom": "H#1", "neighbours_Å": {"Ge#2": 1.659, "Ga#3": 1.924, "Ga#4": 1.937}, "principal_axes": [{"axis": "-0.01 0.95 -0.31", "force_constant_eV/Å²": 10.7, "own_wavenumber_cm⁻¹": 1700, "quartiles_cm⁻¹": [1720, 1720, 1720]}, {"axis": "1.00 0.02 0.03", "force_constant_eV/Å²": 6.85, "own_wavenumber_cm⁻¹": 1360, "quartiles_cm⁻¹": [1390, 1390, 1390]}, {"axis": "0.03 -0.30 -0.95", "force_constant_eV/Å²": 5.71, "own_wavenumber_cm⁻¹": 1241, "quartiles_cm⁻¹": [1270, 1270, 1270]}], "harmonic_zero_point_energy_saved_by_D_meV": 77}], "bonds_by_method_Å": {"H#1–Ge#2": {"r²SCAN": 1.659, "HSE06": 1.667, "PBEsol": 1.675, "RPBE": 1.672}}, "host_crystal": {"primitive_cell_Å": ["3.1839 0.0000 0.0000", "-1.5920 2.7574 0.0000", "0.0000 0.0000 5.1846"], "supercell_matrices": {"72 sites": [[-2, 1, 1], [2, -1, 1], [3, 3, 1]]}}, "run_times": ["r²SCAN relaxation, force constants and local modes, in VASP, in the small cell (73 atoms): 1,193 s on 16 vCPUs (AMD EPYC).", "HSE06 relaxation and displacements, in VASP, in the small cell (73 atoms): 2,105 s on 32 vCPUs (AMD EPYC).", "PBEsol relaxation and displacements, in VASP, in the small cell (73 atoms): 712 s on 16 vCPUs (AMD EPYC).", "RPBE relaxation and displacements, in VASP, in the small cell (73 atoms): 502 s on 16 vCPUs (AMD EPYC).", "r²SCAN single point at another spin, in VASP, in the small cell (73 atoms): 293 s on 16 vCPUs (AMD EPYC)."]}